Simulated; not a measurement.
{"series": "The size of Hg on a site of Si in crystals with a gap, at the charge -2", "what_changes": "the host", "about": "These values are gathered from the members' own records, and the series may have further members that aren't given here. A pair of members is compared in the methods that have both. The methods disagree on it if two put it in opposite orders, each by more than any stated margin, and it's otherwise too close to tell if one is within that margin. Signs are counted likewise. A percentage is null where the mean size is within the margin. Agreement between methods doesn't show that they're right.", "quantities": [{"quantity": "the relaxation volume with the Fermi level tied to the valence band's edge, in Å³", "methods_and_checks": ["Plane-wave PAW DFT, from supercells' stresses, with each method on its own lattice. Against measurements, and as a share of their mean size, HSE06 missed the volumes of 12 dopants in Si, Ge, GaAs and diamond by 20% on average, the pressure shifts of 16 levels in Si, Ge, GaAs and InP by 19%, and the traceless dipoles of 6 defects in Si and diamond by 26%, with every clear sign right. Most of those levels' shifts are largely the band's own. No other host was checked, and so no oxide or nitride."], "members": [{"member": "4H-SiC", "HSE06": 12.1, "DD-r²SCAN": 12.4, "r²SCAN": 12.3}, {"member": "SiGe ordered as zinc blende", "HSE06": 11.6, "DD-r²SCAN": 11.3, "r²SCAN": 11.3}, {"member": "α-quartz", "note": "This volume may depend on the supercell."}, {"member": "β-Si3N4", "HSE06": 17.4, "DD-r²SCAN": 17.2, "r²SCAN": 17.7}]}]}